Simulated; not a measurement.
{"property": "cleavage with guests", "host": "Rh", "host_structure": "fcc", "plane": "(1 1 1)", "guest": "H between sites", "coverage": "8.0 per nm², which is 1 in 2 of the plane's own cells", "series": ["The cleavage of fcc Rh on (1 1 1), with guests between sites, 1 in 2 cells", "The cleavage of fcc Rh on (1 1 1), with H between sites"], "definition": "The guests lie in an ordered sheet at the cut. The work of separation is the energy to part the crystal at a cut, per unit area, and so is the sum of the two new faces' energies. The rigid one moves the two sides apart with no atom relaxed, and the traction is its slope with the opening. The relaxed work's change for each guest is the guest's energy on the new face less that in the crystal, which is the segregation energy in Rice and Wang's theory of embrittlement. A negative one weakens the crystal. The number of guests is fixed, as in a fast fracture, and every cell is neutral. The relaxed work takes them from their lowest form in the crystal to their lowest on a face, and the rigid one parts the crystal as it has relaxed around them. The rigid values are those of one cut. The cut one layer further along, or one that leaves the guests on the other half, can be weaker. Other defects of the same atoms in the crystal, such as a guest on a host atom's site, with that atom pushed out, weren't searched, and may be lower. The z axis is the plane's normal, so a slab's upper face is (1 1 1).", "method": "r²SCAN in VASP 6.6.1 (a patched build), on 14 sites that are 15.4 Å thick, in a cell of 2.69 × 4.65 Å, with about 12.5 Å of vacuum once they're apart. The learned potential PET-MAD ranked the plane's cuts, of which r²SCAN's lowest was taken, and searched the clean faces for a reconstruction in this cell. It then relaxed the guest from a grid over the faces and from just under them, and from the crystal's empty spheres near the cut, in 131 relaxations. r²SCAN relaxed the lowest forms, and every value and structure here is DFT's. In the crystal the plane's lattice and the cell's lean were held, and its height relaxed on the coarser mesh, so the traction at no opening isn't quite zero. The guest was given no moment of its own in its relaxations. In the guest's relaxations, the host's own atoms were given moments only on a face whose clean form has some. Proposed forms in which a layer peels off, or a whole dense plane of a clean face slides onto other sites, were left out, since in a metastable crystal they begin another phase. The slab's middle, with 2 of its atoms, was held as in the crystal. The rest was relaxed on 50 k-points, and the energy is on 150 k-points, with Methfessel–Paxton smearing of 0.16 eV and, where its faces differ, a dipole correction. A relaxation had that only if the slab has a gap and its two vacuum levels differ by over 1 eV. The closed cell has the same points in the plane, and its cut was opened by lengthening its third vector, with fewer points along that as it opens, which can move the curve's tail by up to 3% of the work. All values are from plane waves to 600 eV and the PAW datasets Rh_sv_GW and H_GW. Stresses were corrected for the basis's Pulay stress. Moments, parallel on each face, were tried on any d elements among the atoms that lose bonds. A magnetic state is given if it's over 4 meV lower, so where moments are just setting in, a traction can be too high by a few per cent of the peak. PBEsol, RPBE and r²SCAN+rVV10 repeated the key energies, and the traction at r²SCAN's peak, as single points on its structures, strained to their own lattices, but for r²SCAN+rVV10, which is on r²SCAN's. The other functionals had the starting moments of r²SCAN's magnetic states, and tried no others. Bader's charges are from critic2. Neighbours are listed out to 3.28 Å, or to 1.22 times the nearest one's distance if that is more, and gaps are those on the k-mesh. There is no spin–orbit coupling, zero-point motion or temperature.", "known_errors": "On the cases calculated so far, the main method passed its check against published measurements, most of them taken from abstracts or at second hand: against hydrogen's measured heats of adsorption on metals, less those of solution, the sign was right in 16 of 16. The size was off by 27% (0.19 eV) at the median of 16, and typically 1.3 times the measured one, and the order was right in 96% of the pairs whose measurements differ by over 30%. In a few tests, a finer k-mesh, a thicker slab or single points in a second code, our DFT code, moved a guest's change in the relaxed work by about 0.01 eV, or under 1% of its cell's work. A harder search of 9 random cases moved none by over 0.01 eV. Those forms are included, but a face, or a guest on a site, may have a lower one too. The changes in the rigid work and the traction depend far more on the guest's form, and on how it lies to the cut: with N in AlN, two equally low forms give the first as 0.0 and −1.0 eV. ", "change_in_the_relaxed_work_eV_per_guest": {"r2SCAN": -0.83, "PBEsol": -0.77, "RPBE": -0.72, "r2SCAN+rVV10": -0.82}, "agreement_on_that_change": "The methods agree on the sign. They span 0.11 eV, or 14% of their mean size.", "change_in_the_relaxed_work_percent": {"r2SCAN": -23.3, "PBEsol": -20.2, "RPBE": -24.6, "r2SCAN+rVV10": -19.9}, "change_in_the_rigid_work_eV_per_guest": {"r2SCAN": -0.69, "PBEsol": -0.68, "RPBE": -0.6, "r2SCAN+rVV10": -0.7}, "change_in_the_peak_traction_percent": {"r2SCAN": -15.9, "PBEsol": -14.1, "RPBE": -13.6, "r2SCAN+rVV10": -15.2}, "agreement_on_the_traction's_change": "The methods agree on the sign. They span 2.3 percentage points, or 16% of their mean size.", "relaxed_work_of_separation_J_per_m2": {"with_guests": {"r2SCAN": 3.49, "PBEsol": 3.92, "RPBE": 2.76, "r2SCAN+rVV10": 4.27}, "clean": {"r2SCAN": 4.54, "PBEsol": 4.91, "RPBE": 3.66, "r2SCAN+rVV10": 5.32}}, "peak_traction_GPa": {"with_guests": {"r2SCAN": 29.0, "PBEsol": 32.5, "RPBE": 25.7, "r2SCAN+rVV10": 31.4}, "clean": {"r2SCAN": 34.5, "PBEsol": 37.8, "RPBE": 29.8, "r2SCAN+rVV10": 37.1}}, "cut": {"bonds_broken_in_the_cell": "6 Rh–Rh of 2.69 Å", "outermost_atoms": "2 Rh on both faces", "gap_between_its_atomic_planes_ang": 2.19}, "perfect_crystal_r2SCAN": {"space_group": "Fm-3m (225)", "conventional_cell_to_which_the_indices_refer": {"a_ang": 3.8}, "atoms": [{"element": "Rh", "neighbours_ang": "12 Rh at 2.687", "bader_charge_e": 0.0}]}, "guest_in_the_crystal_r2SCAN": {"distance_from_the_cut's_middle_ang": 0.0, "neighbours_ang": "6 Rh at 1.946, 2 H at 2.687", "bader_charge_e": -0.08, "expansion_along_the_normal_ang": 0.12, "starts_on_the_coarser_mesh": [{"start": "one of the search's", "ended": "as the one given"}, {"start": "one of the search's", "energy_eV": 0.23, "distance_from_the_cut's_middle_ang": 0.45, "neighbours_ang": "1 Rh at 1.712, 3 Rh at 1.762, 2 H at 2.687, 4 Rh at 3.115, 1 Rh at 3.134, 2 Rh at 3.186, 2 Rh at 3.210"}, {"start": "a shake of the best", "energy_eV": 0.0}], "structure": {"cell_ang": [[2.687, 0.0, 0.0], [0.0, 4.654, 0.0], [-1.344, 0.776, 15.474]], "atoms_ang": ["Rh 1.373 0.810 1.168", "Rh 2.716 1.560 3.364", "Rh 4.060 2.339 5.558", "Rh 5.403 3.117 7.754", "Rh 6.747 3.893 9.948", "Rh 8.091 4.667 12.133", "Rh 9.434 5.466 14.334", "Rh 2.716 3.093 1.173", "Rh 4.060 3.893 3.374", "Rh 5.403 4.667 5.559", "Rh 6.747 5.443 7.753", "Rh 8.091 6.220 9.949", "Rh 9.434 6.999 12.143", "Rh 10.778 7.749 14.338", "H 6.747 3.892 0.016"]}}, "guest_on_a_face_r2SCAN": {"face": "upper", "height_over_the_host's_outermost_atom_ang": 0.96, "neighbours_ang": "2 Rh at 1.820, 1 Rh at 1.880, 2 H at 2.687, 1 Rh at 3.204", "bader_charge_e": -0.17, "work_function_eV": {"upper_face": 5.25, "lower_face": 5.14}, "starts_on_the_coarser_mesh": [{"start": "one of the search's", "ended": "as the one given"}, {"start": "one of the search's", "energy_eV": 0.79, "face": "upper", "height_over_the_host's_outermost_atom_ang": -0.91, "neighbours_ang": "3 Rh at 1.814, 3 Rh at 2.087, 2 H at 2.687, 1 Rh at 3.178, 2 Rh at 3.243"}, {"start": "a shake of the best", "energy_eV": 0.0}], "structure": {"cell_ang": [[2.687, 0.0, 0.0], [0.0, 4.654, 0.0], [0.0, 0.0, 25.7]], "atoms_ang": ["Rh 1.344 0.778 6.298", "Rh 2.687 1.552 8.439", "Rh 4.031 2.328 10.618", "Rh 5.374 3.103 12.832", "Rh 6.718 3.877 15.043", "Rh 8.062 4.658 17.221", "Rh 9.405 5.451 19.390", "Rh 2.687 3.101 6.293", "Rh 4.031 3.879 8.435", "Rh 5.374 4.655 10.620", "Rh 6.718 5.430 12.832", "Rh 8.062 6.201 15.037", "Rh 9.405 6.983 17.215", "Rh 10.749 7.734 19.412", "H 1.344 3.847 20.370"]}}, "clean_slab_r2SCAN": {"work_function_eV": 5.12, "largest_move_from_the_crystal's_sites_ang": 0.05}, "rigid_opening_with_guests_r2SCAN": {"columns": ["opening_ang", "energy_J_per_m2", "traction_GPa"], "rows": ["0 | 0.0 | 0.58", "0.25 | 0.375 | 25.0", "0.45 | 0.931 | 29.0", "0.65 | 1.499 | 27.2", "0.9 | 2.114 | 21.9", "1.4 | 2.93 | 11.5", "2.2 | 3.47 | 3.55", "apart | 3.705 | –"]}, "rigid_opening_clean_r2SCAN": {"columns": ["opening_ang", "energy_J_per_m2", "traction_GPa"], "rows": ["0 | 0.0 | 0.15", "0.25 | 0.437 | 29.4", "0.45 | 1.095 | 34.5", "0.65 | 1.771 | 32.5", "0.9 | 2.514 | 26.7", "1.4 | 3.543 | 15.1", "2.2 | 4.276 | 4.9", "apart | 4.595 | –"]}, "run_times": ["r²SCAN relaxation of the crystal, in VASP (1 atoms): 168 s on 16 vCPUs (AMD EPYC).", "a search of cuts and their faces on the learned potential PET-MAD (7 atoms): 60 s on 16 vCPUs (Intel Xeon).", "r²SCAN relaxation of a slab, in VASP, 4 runs (7 to 15 atoms): 399 to 1,091 s each on 16 vCPUs (AMD EPYC, Intel Xeon).", "r²SCAN trial of moments, in VASP, 2 runs (7 to 14 atoms): 632 to 886 s each on 16 vCPUs (AMD EPYC).", "r²SCAN relaxation of a slab, from a shake, in VASP, 3 runs (7 to 15 atoms): 745 to 1,784 s each on 16 vCPUs (AMD EPYC, Intel Xeon).", "a search of faces in a wider cell on the learned potential PET-MAD (14 atoms): 123 s on 16 vCPUs (AMD EPYC).", "a search of a guest's sites on the learned potential PET-MAD (14 atoms): 69 s on 16 vCPUs (AMD EPYC).", "r²SCAN single point of the closed cell, in VASP, 3 runs (14 to 15 atoms): 287 to 1,679 s each on 16 vCPUs (AMD EPYC, Intel Xeon).", "r²SCAN single point of a slab, in VASP, 4 runs (14 to 15 atoms): 762 to 3,099 s each on 16 vCPUs (AMD EPYC).", "r²SCAN single point of a partly opened cut, in VASP, 12 runs (14 to 15 atoms): 740 to 2,640 s each on 16 vCPUs (AMD EPYC, Intel Xeon).", "PBEsol relaxation of the crystal, in VASP (1 atoms): 27 s on 16 vCPUs (AMD EPYC).", "PBEsol single point of the closed cell, in VASP, 2 runs (14 to 15 atoms): 817 to 893 s each on 16 vCPUs (AMD EPYC).", "PBEsol single point of a slab, in VASP, 4 runs (14 to 15 atoms): 519 to 1,387 s each on 16 vCPUs (AMD EPYC).", "PBEsol single point of a partly opened cut, in VASP, 2 runs (14 to 15 atoms): 591 to 841 s each on 16 vCPUs (AMD EPYC).", "RPBE relaxation of the crystal, in VASP (1 atoms): 35 s on 16 vCPUs (AMD EPYC).", "RPBE single point of the closed cell, in VASP, 2 runs (14 to 15 atoms): 820 to 1,005 s each on 16 vCPUs (AMD EPYC).", "RPBE single point of a slab, in VASP, 4 runs (14 to 15 atoms): 577 to 1,142 s each on 16 vCPUs (AMD EPYC).", "RPBE single point of a partly opened cut, in VASP, 2 runs (14 to 15 atoms): 560 to 1,379 s each on 16 vCPUs (AMD EPYC).", "r²SCAN+rVV10 single point of the closed cell, in VASP, 2 runs (14 to 15 atoms): 1,200 to 1,745 s each on 16 vCPUs (AMD EPYC).", "r²SCAN+rVV10 single point of a slab, in VASP, 4 runs (14 to 15 atoms): 1,152 to 1,341 s each on 16 vCPUs (AMD EPYC).", "r²SCAN+rVV10 single point of a partly opened cut, in VASP, 2 runs (14 to 15 atoms): 886 to 1,092 s each on 16 vCPUs (AMD EPYC, Intel Xeon).", "a search of a guest's sites under the faces on the learned potential PET-MAD (14 atoms): 52 s on 16 vCPUs (AMD EPYC).", "a search of a guest's sites in the crystal on the learned potential PET-MAD (14 atoms): 84 s on 16 vCPUs (AMD EPYC).", "r²SCAN relaxation of the crystal with its guest, in VASP, 2 runs (15 atoms): 618 to 1,612 s each on 16 vCPUs (AMD EPYC).", "r²SCAN relaxation of the crystal with its guest, from a shake, in VASP (15 atoms): 3,146 s on 16 vCPUs (AMD EPYC)."]}